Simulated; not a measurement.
{"subject": "Diffusion of Pd along the coincidence interface of Ru(0001) with Ti-terminated TiN(111)", "series": ["Solutes and the host's own atoms diffusing along the coincidence interface of Ru(0001) with Ti-terminated TiN(111), in which the moving element changes", "Diffusion of Pd along interfaces of Ru (hcp), in which the liner or cap changes"], "method": "Plane-wave PAW r²SCAN, at a cutoff of 510 eV, with no spin–orbit coupling, zero-point energy, tunnelling or entropy. The periodic cell has 187 sites and one defect, 10.8 Å from its images. Its size is fixed, as are the atoms at its second interface, 12.9 Å away through the Ru and 9.5 Å on the other side. The perfect crystal's cell has 96 sites, and meshes that are about as dense. A learned potential proposed the defect's forms and the hops between them, some of several atoms at once, from 4.5 Å into the Ru, where heights are negative, to 1.0 Å beyond the interface. The guest wasn't tried on the sites of the TiN or inside that, where it may lie lower. An optimiser of ours then relaxed on r²SCAN's forces the forms that might be lowest, and the forms and saddles of the lowest routes, aiming at 0.03 eV/Å, on 4 k-points and with a Gaussian smearing of 0.25 eV. Those runs had no spin. It passed by those of the host's hops that the potential, corrected by the case's DFT results, put about 0.3 eV or more under their route's top. Hops in which atoms pass from site to site in a ring round the cell were left out. Each relaxed hop was traced from end to end, in steps that move no atom by more than about 1 Å, so a short one may have no points but its ends and its top. No frequencies were calculated. Each energy is a single point on 25 k-points, with a search for lower electronic states, extrapolated from a smearing of 0.15 eV. There the program solves a few k-points and interpolates to the rest, and the search's trials take a coarser mesh. The other methods are such single points on r²SCAN's deciding structures, on 25 k-points, scaled to their own volume of Ru: PBEsol (480 eV, lengths × 0.9954) and RPBE (480 eV, lengths × 1.0116). Lengths, charges and moments are r²SCAN's. A route is a chain of hops that carries Pd on without end, at least partly along the named direction, and its migration barrier is its highest point over that defect's lowest form. A guest and its vacancy or extra atom travel together, within about half the cell's width, so routes on which they part are left out. Each activation energy counts from the lowest state in its own cell, so where the interface binds the mover it can have a higher one than the crystal and still carry more. An activation energy adds the cost of forming that defect from the lowest state of Pd in the same cell, with the host's atoms taken from or given to the perfect crystal.", "known_errors": "In random cases without a gap, a second search, twice as hard and on another potential, changed the easiest direction's value by 0.03 eV on average (2% of the mean value), and by over 0.1 eV in 4 of 32, and the other direction's by 0.02 eV on average (1% of the mean value), and by over 0.1 eV in 3 of 32. In tests, mostly of metals' grain boundaries, a new search in a cell of about twice the area changed the easiest direction's value by 0.15 eV on average (8% of the mean value), and by over 0.1 eV in 7 of 12, and the other direction's by 0.13 eV on average (6% of the mean value), and by over 0.1 eV in 3 of 11. One ordered boundary or interface at 0 K isn't a real one, which is more disordered and has many routes.", "lab_check": "This sort missed its lab check, of activation energies along wires' interfaces. Differences between liners or caps were off by 0.39 eV, or 128% of their measured size. Real liners and caps are often amorphous, and ours are crystals.", "clean_interface": {"method": "r²SCAN", "surface_cells_of_wire_and_partner": [16, 13], "angle_between_their_shortest_lattice_vectors_deg": 13.9, "wire_strain_percent": 0, "partner_principal_strains_percent": [0.3, 0.3], "wire_thickness_A": 12.9, "partner_thickness_A": 9.5, "wire_atoms_in_a_full_layer": 16, "wire_atoms_added_at_the_interface": 0, "wires_outer_layers": [{"atoms": 16, "spacing_from_the_partners_first_layer_A": 2.24}], "pairs_across_the_interface": {"Ru-N": {"shortest_A": 3.45}, "Ru-Ti": {"shortest_A": 2.41, "within_3.67_A": {"pairs_per_nm2": 53.3, "mean_A": 2.99}}}, "work_of_separation_J_m2": 5.19, "work_of_parting_one_layer_within_the_wire_J_m2": 4.95, "found_by": "learned potentials' searches over translations and the number of the wire's atoms, with the lowest forms relaxed in r²SCAN. The orientation and termination were chosen, and the interface was kept sharp."}, "in_the_perfect_crystal": [{"defect": "Pd on a site", "searched": {"PET-MAD": {"starts": 5, "forms": 1}, "r²SCAN": {"forms": 1}}, "forms": [{"form": "A", "Pd": {"neighbours_A": {"Ru": [2.67, 2.67, 2.67, 2.67, 2.67, 2.67, 2.72, 2.72, 2.72, 2.72, 2.72, 2.72]}, "next_atom_beyond_those_A": 3.78, "Voronoi_volume_A3": 13.9, "from_the_nearest_Ru_site_A": 0.0, "Bader_charge_e": -0.28}, "over_the_lowest_form_eV": {"r²SCAN": 0.0}}], "lowest_form_over_the_lowest_state_of_Pd_here_eV": {"r²SCAN": 0.0, "PBEsol": 0.0, "RPBE": 0.0}}, {"defect": "Pd in place of Ru, with one Ru vacancy", "searched": {"PET-MAD": {"starts": 40, "forms": 8, "paths": 27}, "r²SCAN": {"forms": 3, "paths": 3, "further_tops_looked_at": 1}}, "forms": [{"form": "A", "Pd": {"neighbours_A": {"Ru": [2.66, 2.66, 2.66, 2.66, 2.69, 2.69, 2.7, 2.7, 2.74, 2.74, 2.79]}, "next_atom_beyond_those_A": 3.73, "Voronoi_volume_A3": 15.0, "from_the_nearest_Ru_site_A": 0.05, "Bader_charge_e": -0.29}, "emptiest_Ru_site_before_it_was_emptied": {"neighbours_A": {"Ru": [2.64, 2.64, 2.64, 2.64, 2.64, 2.64, 2.7, 2.7, 2.7, 2.7, 2.7, 2.7]}, "next_atom_beyond_those_A": 3.78, "Voronoi_volume_A3": 13.5}, "nearest_atom_to_that_site_now_A": 2.61, "Pd_to_that_A": 2.66, "over_the_lowest_form_eV": {"r²SCAN": 0.0}}, {"form": "B", "Pd": {"neighbours_A": {"Ru": [2.64, 2.64, 2.68, 2.68, 2.68, 2.71, 2.71, 2.71, 2.72, 2.75, 2.75]}, "next_atom_beyond_those_A": 3.73, "Voronoi_volume_A3": 15.1, "from_the_nearest_Ru_site_A": 0.06, "Bader_charge_e": -0.28}, "emptiest_Ru_site_before_it_was_emptied": {"neighbours_A": {"Ru": [2.64, 2.64, 2.64, 2.64, 2.64, 2.64, 2.7, 2.7, 2.7, 2.7, 2.7, 2.7]}, "next_atom_beyond_those_A": 3.78, "Voronoi_volume_A3": 13.5}, "nearest_atom_to_that_site_now_A": 2.58, "Pd_to_that_A": 2.58, "over_the_lowest_form_eV": {"r²SCAN": 0.01}}, {"form": "C", "Pd": {"neighbours_A": {"Ru": [2.67, 2.67, 2.67, 2.67, 2.67, 2.67, 2.72, 2.72, 2.72, 2.72, 2.73, 2.73]}, "next_atom_beyond_those_A": 3.77, "Voronoi_volume_A3": 13.9, "from_the_nearest_Ru_site_A": 0.0, "Bader_charge_e": -0.28}, "emptiest_Ru_site_before_it_was_emptied": {"neighbours_A": {"Ru": [2.64, 2.64, 2.64, 2.64, 2.64, 2.64, 2.7, 2.7, 2.7, 2.7, 2.7, 2.7]}, "next_atom_beyond_those_A": 3.78, "Voronoi_volume_A3": 13.5}, "nearest_atom_to_that_site_now_A": 2.61, "Pd_to_that_A": 4.69, "over_the_lowest_form_eV": {"r²SCAN": 0.23}}], "lowest_form_over_the_lowest_state_of_Pd_here_eV": {"r²SCAN": 2.6, "PBEsol": 2.83, "RPBE": 2.44}, "main_hops": [{"hop": 1, "between_forms": ["A", "A"], "atoms_that_move_A": [["Pd", 2.61]], "Pd_at_the_top": {"neighbours_A": {"Ru": [2.42, 2.48, 2.48, 2.59, 2.83, 2.83, 2.83, 2.84]}, "next_atom_beyond_those_A": 3.47, "Voronoi_volume_A3": 17.1, "Bader_charge_e": -0.19}, "top_over_its_two_ends_eV": {"r²SCAN": [1.9, 1.9]}, "top_over_the_lowest_form_eV": {"r²SCAN": 1.9}}, {"hop": 2, "between_forms": ["A", "C"], "atoms_that_move_A": [["Ru", 2.66]], "Ru_at_the_top": {"neighbours_A": {"Ru": [2.4, 2.44, 2.44, 2.54, 2.8, 2.8, 2.83, 2.83]}, "next_atom_beyond_those_A": 3.46, "Voronoi_volume_A3": 16.8, "Bader_charge_e": 0.09}, "top_over_its_two_ends_eV": {"r²SCAN": [2.38, 2.15]}, "top_over_the_lowest_form_eV": {"r²SCAN": 2.38}}], "lowest_route_in_any_direction": {"hops_in_a_repeat": 5, "repeat_A": 2.7, "highest_hop": 2, "migration_barrier_eV": {"r²SCAN": 2.38, "PBEsol": 2.46, "RPBE": 2.19}}}, {"defect": "Pd as an interstitial, or on a site beside an interstitial Ru atom", "not_calculated": "The learned potential put this defect's forms, and any routes that it found, over 1 eV above another's."}], "at_the_interface": [{"defect": "Pd on a site", "searched": {"PET-MAD": {"starts": 28, "forms": 12}, "r²SCAN": {"forms": 5}}, "forms": [{"form": "A", "Pd": {"height_A": -1.0, "neighbours_A": {"Ru": [2.67, 2.67, 2.67, 2.75, 2.75, 2.75, 2.75, 2.75, 2.75], "Ti": [2.75, 2.76, 2.76]}, "next_atom_beyond_those_A": 3.31, "Voronoi_volume_A3": 14.4, "from_the_nearest_Ru_site_A": 0.12, "Bader_charge_e": -0.67}, "over_the_lowest_form_eV": {"r²SCAN": 0.0}}, {"form": "B", "Pd": {"height_A": -1.0, "neighbours_A": {"Ti": [2.65, 2.66, 2.97], "Ru": [2.7, 2.73, 2.73, 2.73, 2.74, 2.75, 2.76, 2.77, 2.81]}, "next_atom_beyond_those_A": 3.56, "Voronoi_volume_A3": 14.7, "from_the_nearest_Ru_site_A": 0.08, "Bader_charge_e": -0.72}, "over_the_lowest_form_eV": {"r²SCAN": 0.07}}], "lowest_form_over_the_lowest_state_of_Pd_here_eV": {"r²SCAN": 0.0, "PBEsol": 0.0, "RPBE": 0.0}}, {"defect": "Pd in place of Ru, with one Ru vacancy", "searched": {"PET-MAD": {"starts": 292, "forms": 266, "paths": 432}, "r²SCAN": {"forms": 23, "paths": 11, "further_tops_looked_at": 5}}, "forms": [{"form": "A", "Pd": {"height_A": -1.13, "neighbours_A": {"Ti": [2.4], "Ru": [2.63, 2.66, 2.68, 2.69, 2.7, 2.72, 2.76, 2.89]}, "next_atom_beyond_those_A": 3.26, "Voronoi_volume_A3": 15.6, "from_the_nearest_Ru_site_A": 0.13, "Bader_charge_e": -0.65}, "emptiest_Ru_site_before_it_was_emptied": {"height_A": -1.21, "neighbours_A": {"Ti": [2.41], "Ru": [2.59, 2.59, 2.63, 2.67, 2.67, 2.68, 2.68, 2.69, 2.75]}, "next_atom_beyond_those_A": 3.48, "Voronoi_volume_A3": 14.1}, "nearest_atom_to_that_site_now_A": 2.19, "Pd_to_that_A": 2.64, "over_the_lowest_form_eV": {"r²SCAN": 0.0}}, {"form": "B", "Pd": {"height_A": -1.11, "neighbours_A": {"Ti": [2.38], "Ru": [2.64, 2.66, 2.69, 2.69, 2.72, 2.73, 2.81, 2.82]}, "next_atom_beyond_those_A": 3.29, "Voronoi_volume_A3": 15.9, "from_the_nearest_Ru_site_A": 0.2, "Bader_charge_e": -0.64}, "emptiest_Ru_site_before_it_was_emptied": {"height_A": -1.21, "neighbours_A": {"Ti": [2.41], "Ru": [2.59, 2.59, 2.63, 2.67, 2.67, 2.68, 2.68, 2.69, 2.75]}, "next_atom_beyond_those_A": 3.48, "Voronoi_volume_A3": 14.1}, "nearest_atom_to_that_site_now_A": 2.19, "Pd_to_that_A": 2.53, "over_the_lowest_form_eV": {"r²SCAN": 0.01}}, {"form": "C", "Pd": {"height_A": -1.03, "neighbours_A": {"Ti": [2.49, 2.85], "Ru": [2.68, 2.7, 2.7, 2.72, 2.74, 2.76, 2.82, 2.86]}, "next_atom_beyond_those_A": 3.32, "Voronoi_volume_A3": 15.9, "from_the_nearest_Ru_site_A": 0.12, "Bader_charge_e": -0.72}, "emptiest_Ru_site_before_it_was_emptied": {"height_A": -1.21, "neighbours_A": {"Ti": [2.41], "Ru": [2.59, 2.59, 2.63, 2.67, 2.67, 2.68, 2.68, 2.69, 2.75]}, "next_atom_beyond_those_A": 3.48, "Voronoi_volume_A3": 14.1}, "nearest_atom_to_that_site_now_A": 2.19, "Pd_to_that_A": 2.58, "over_the_lowest_form_eV": {"r²SCAN": 0.02}}, {"form": "D", "Pd": {"height_A": -1.02, "neighbours_A": {"Ti": [2.61, 2.71, 2.92], "Ru": [2.68, 2.71, 2.71, 2.71, 2.75, 2.76, 2.81, 2.82]}, "next_atom_beyond_those_A": 3.56, "Voronoi_volume_A3": 15.6, "from_the_nearest_Ru_site_A": 0.09, "Bader_charge_e": -0.79}, "emptiest_Ru_site_before_it_was_emptied": {"height_A": -1.11, "neighbours_A": {"Ti": [2.45, 3.07, 3.12], "Ru": [2.62, 2.66, 2.67, 2.67, 2.69, 2.7, 2.72, 2.74, 2.79]}, "next_atom_beyond_those_A": 3.69, "Voronoi_volume_A3": 14.2}, "nearest_atom_to_that_site_now_A": 2.31, "Pd_to_that_A": 2.75, "over_the_lowest_form_eV": {"r²SCAN": 0.59}}, {"form": "E", "Pd": {"height_A": -1.05, "neighbours_A": {"Ti": [2.41, 3.08, 3.14], "Ru": [2.68, 2.68, 2.7, 2.71, 2.72, 2.74, 2.75, 2.76]}, "next_atom_beyond_those_A": 3.62, "Voronoi_volume_A3": 15.4, "from_the_nearest_Ru_site_A": 0.07, "Bader_charge_e": -0.69}, "emptiest_Ru_site_before_it_was_emptied": {"height_A": -1.1, "neighbours_A": {"Ti": [2.55, 2.86], "Ru": [2.64, 2.65, 2.65, 2.66, 2.67, 2.68, 2.73, 2.73, 2.79]}, "next_atom_beyond_those_A": 3.27, "Voronoi_volume_A3": 14.3}, "nearest_atom_to_that_site_now_A": 2.42, "Pd_to_that_A": 2.75, "over_the_lowest_form_eV": {"r²SCAN": 0.74}}, {"form": "F", "Pd": {"height_A": -1.03, "neighbours_A": {"Ti": [2.43, 3.05, 3.07], "Ru": [2.68, 2.7, 2.7, 2.73, 2.75, 2.78, 2.79, 2.79]}, "next_atom_beyond_those_A": 3.6, "Voronoi_volume_A3": 16.0, "from_the_nearest_Ru_site_A": 0.09, "Bader_charge_e": -0.7}, "emptiest_Ru_site_before_it_was_emptied": {"height_A": -1.08, "neighbours_A": {"Ru": [2.64, 2.65, 2.68, 2.68, 2.7, 2.7, 2.72, 2.74, 2.8], "Ti": [2.68, 2.7, 3.03]}, "next_atom_beyond_those_A": 3.63, "Voronoi_volume_A3": 14.2}, "nearest_atom_to_that_site_now_A": 2.63, "Pd_to_that_A": 2.71, "over_the_lowest_form_eV": {"r²SCAN": 1.0}}], "lowest_form_over_the_lowest_state_of_Pd_here_eV": {"r²SCAN": 1.54, "PBEsol": 1.67, "RPBE": 1.43}, "main_hops": [{"hop": 1, "between_forms": ["F", "D"], "atoms_that_move_A": [["Pd", 2.71]], "Pd_at_the_top": {"height_A": -0.94, "neighbours_A": {"Ti": [2.38, 2.82], "Ru": [2.48, 2.59, 2.61, 2.9, 3.01]}, "next_atom_beyond_those_A": 3.17, "Voronoi_volume_A3": 17.8, "Bader_charge_e": -0.72}, "top_over_its_two_ends_eV": {"r²SCAN": [1.06, 1.48]}, "top_over_the_lowest_form_eV": {"r²SCAN": 2.07}}, {"hop": 2, "between_forms": ["one that isn't listed", "one that isn't listed"], "atoms_that_move_A": [["Ru", 2.54]], "Ru_at_the_top": {"height_A": -0.94, "neighbours_A": {"Ti": [2.52, 2.64], "Ru": [2.53, 2.53, 2.6]}, "next_atom_beyond_those_A": 2.9, "Voronoi_volume_A3": 17.1, "Bader_charge_e": -0.63}, "top_over_the_lowest_form_eV": {"r²SCAN": 2.27}}, {"hop": 3, "between_forms": ["one that isn't listed", "one that isn't listed"], "atoms_that_move_A": [["Ru", 2.85]], "Ru_at_the_top": {"height_A": -0.86, "neighbours_A": {"Ti": [2.42, 2.52], "Ru": [2.46, 2.57], "Pd": [2.55]}, "next_atom_beyond_those_A": 3.07, "Voronoi_volume_A3": 17.5, "Bader_charge_e": -0.65}, "top_over_the_lowest_form_eV": {"r²SCAN": 2.37}}, {"hop": 4, "between_forms": ["F", "E"], "atoms_that_move_A": [["Ru", 2.6]], "Ru_at_the_top": {"height_A": -0.88, "neighbours_A": {"Ti": [2.46, 2.58], "Ru": [2.5, 2.57], "Pd": [2.66]}, "next_atom_beyond_those_A": 2.98, "Voronoi_volume_A3": 17.7, "Bader_charge_e": -0.68}, "top_over_its_two_ends_eV": {"r²SCAN": [1.4, 1.66]}, "top_over_the_lowest_form_eV": {"r²SCAN": 2.4}}], "lowest_route_along_[2-1-10]": {"hops_in_a_repeat": 18, "repeat_A": {"[2-1-10]": 5.41, "[01-10]": 9.37}, "highest_hop": 4, "migration_barrier_eV": {"r²SCAN": 2.4, "PBEsol": 2.5, "RPBE": 2.23}}, "lowest_route_along_[01-10]": {"hops_in_a_repeat": 18, "repeat_A": {"[2-1-10]": 5.41, "[01-10]": 9.37}, "highest_hop": 4, "migration_barrier_eV": {"r²SCAN": 2.4, "PBEsol": 2.5, "RPBE": 2.23}}}, {"defect": "Pd as an interstitial, or on a site beside an interstitial Ru atom", "not_calculated": "The learned potential put this defect's forms, and any routes that it found, over 1 eV above another's."}], "result": {"in the perfect crystal": {"carried_in_r²SCAN_by": "Pd in place of Ru, with one Ru vacancy", "activation_energy_eV": {"r²SCAN": 4.98, "PBEsol": 5.29, "RPBE": 4.63}}, "along [2-1-10]": {"carried_in_r²SCAN_by": "Pd in place of Ru, with one Ru vacancy", "activation_energy_eV": {"r²SCAN": 3.94, "PBEsol": 4.17, "RPBE": 3.66}}, "along [01-10]": {"carried_in_r²SCAN_by": "Pd in place of Ru, with one Ru vacancy", "activation_energy_eV": {"r²SCAN": 3.94, "PBEsol": 4.17, "RPBE": 3.66}}, "segregation_energy_eV_negative_if_bound": {"r²SCAN": -0.61, "PBEsol": -0.61, "RPBE": -0.57}, "easiest_top_over_the_lowest_state_in_the_perfect_crystal_eV": {"r²SCAN": 3.33, "PBEsol": 3.56, "RPBE": 3.09}, "easiest_direction_less_the_perfect_crystal_eV": {"r²SCAN": -1.03, "PBEsol": -1.12, "RPBE": -0.97}, "agreement": "The methods agree on the sign. In r²SCAN, PBEsol and RPBE the activation energy is lower along the interface. They span 0.15 eV, or 13% of the largest.", "with_the_segregation_energy_counted": {"about": "That difference plus the segregation energy is the change in the activation energy of the flux of Pd, while it's dilute and in equilibrium with the perfect crystal. A strongly bound one soon fills its sites, and then gains less.", "easiest_direction_less_the_perfect_crystal_eV": {"r²SCAN": -1.65, "PBEsol": -1.73, "RPBE": -1.54}, "agreement": "The methods agree on the sign. In r²SCAN, PBEsol and RPBE that flux has a lower activation energy along the interface. They span 0.19 eV, or 11% of the largest."}, "log10_rates": {"about": "The common logarithm of (kT/h) exp(−E/kT), per second, with that activation energy as E. The prefactor is assumed, and entropies and correlation are left out, so it may be off by a few powers of ten.", "at_100_C": {"easiest direction": {"r²SCAN": -40.3, "PBEsol": -43.4, "RPBE": -36.5, "spread": 6.9}, "perfect crystal": {"r²SCAN": -54.4, "PBEsol": -58.6, "RPBE": -49.6, "spread": 9.0}}, "at_400_C": {"easiest direction": {"r²SCAN": -16.4, "PBEsol": -18.1, "RPBE": -14.3, "spread": 3.8}, "perfect crystal": {"r²SCAN": -24.1, "PBEsol": -26.5, "RPBE": -21.5, "spread": 5.0}}}}, "structures": {"of": "Pd in place of Ru, with one Ru vacancy, at the interface, relaxed in r²SCAN", "cell_A": [[10.8172, 0.0, 0.0], [-5.4086, 9.368, 0.0], [5.4086, -3.1227, 22.3658]], "interface_at_z_A": 11.18, "symbols": "N N N N N N N N N N N N N Ti Ti Ti Ti Ti Ti Ti Ti Ti Ti Ti Ti Ti Ru Ru Ru Ru Ru Ru Ru Ru Ru Ru Ru Ru Ru Ru Ru Ru Ti Ti Ti Ti Ti Ti Ti Ti Ti Ti Ti Ti Ti N N N N N N N N N N N N N Ti Ti Ti Ti Ti Ti Ti Ti Ti Ti Ti Ti Ti N N N N N N N N N N N N N Ti Ti Ti Ti Ti Ti Ti Ti Ti Ti Ti Ti Ti Ru Ru Ru Ru Ru Ru Ru Ru Ru Ru Ru Ru Ru Ru Ru Ru Ru Ru Ru Ru Ru Ru Ru Ru Ru Ru Ru Ru Ru Ru Ru Ru Ru Ru Ru Ru Ru Ru Ru Ru Ru Ru Ru Ru Ru Ru Ru Ru Ru Ru Ru Ru Ru Ru Ru Ru Ru Ru Ru Ru Ru Ru Ru Ru Ru Ru Ru Ru Ru Ru Ru Ru Ru Ru Ru Ru Ru Ru Pd", "lowest_form_A": [[9.99, 3.34, 18.35], [12.06, 1.21, 18.32], [2.09, 4.08, 18.36], [14.12, -0.96, 18.36], [4.12, 1.94, 18.35], [5.0, 4.84, 18.37], [0.02, 6.22, 18.4], [6.19, -0.24, 18.4], [7.04, 2.65, 18.37], [7.91, 5.51, 18.37], [8.33, -2.35, 18.4], [9.15, 0.51, 18.36], [11.24, -1.65, 18.35], [8.7, 2.21, 19.55], [10.82, 0.04, 19.5], [11.66, 2.86, 19.5], [12.87, -2.19, 19.55], [2.87, 0.72, 19.5], [3.78, 3.61, 19.55], [9.57, 5.0, 19.54], [4.91, -1.5, 19.53], [5.77, 1.47, 19.54], [6.65, 4.33, 19.54], [1.76, 5.74, 19.53], [7.88, -0.61, 19.53], [4.61, 6.52, 19.54], [1.18, 5.91, 21.86], [5.34, -1.08, 21.86], [3.97, 1.2, 21.75], [2.53, 3.52, 21.76], [3.86, 5.81, 21.76], [8.02, -1.2, 21.86], [6.76, 1.18, 21.76], [5.32, 3.51, 21.74], [6.6, 5.89, 21.74], [10.68, -1.15, 21.75], [9.41, 1.17, 21.76], [8.02, 3.59, 21.74], [9.32, 6.0, 21.76], [13.42, -1.06, 21.76], [12.06, 1.21, 21.77], [10.7, 3.58, 21.75], [7.54, 7.19, 12.29], [9.54, 5.04, 12.26], [5.03, -1.44, 12.33], [0.8, 2.92, 12.1], [1.66, 5.78, 12.31], [7.92, -0.75, 12.33], [3.02, 0.78, 12.3], [3.77, 3.67, 12.29], [4.62, 6.46, 12.29], [10.88, -0.09, 12.34], [5.87, 1.48, 12.29], [6.68, 4.33, 12.3], [8.73, 2.13, 12.27], [-1.62, 6.72, 13.48], [0.42, 4.54, 13.42], [1.26, 7.45, 13.51], [2.5, 2.44, 13.4], [3.33, 5.32, 13.48], [9.6, -1.21, 13.48], [4.62, 0.25, 13.48], [5.42, 3.14, 13.47], [6.28, 6.01, 13.47], [12.54, -0.47, 13.44], [7.49, 0.94, 13.49], [8.33, 3.81, 13.45], [10.43, 1.67, 13.39], [7.94, 5.52, 14.67], [10.01, 3.35, 14.62], [0.02, 6.23, 14.67], [12.08, 1.23, 14.61], [2.08, 4.08, 14.63], [2.93, 6.98, 14.68], [3.34, -0.96, 14.67], [4.18, 1.93, 14.67], [5.0, 4.82, 14.68], [11.26, -1.68, 14.68], [6.24, -0.24, 14.68], [7.07, 2.63, 14.67], [9.17, 0.48, 14.66], [9.58, 5.03, 15.91], [11.66, 2.89, 15.88], [1.67, 5.77, 15.92], [2.92, 0.73, 15.89], [3.74, 3.62, 15.9], [4.59, 6.5, 15.92], [5.0, -1.45, 15.93], [5.82, 1.45, 15.92], [6.66, 4.33, 15.91], [12.92, -2.16, 15.91], [7.91, -0.71, 15.93], [8.74, 2.16, 15.9], [10.83, 0.01, 15.89], [8.32, 3.83, 17.15], [10.4, 1.68, 17.14], [0.42, 4.56, 17.16], [12.49, -0.47, 17.15], [2.49, 2.42, 17.14], [3.33, 5.3, 17.16], [9.16, 6.72, 17.16], [4.57, 0.24, 17.17], [5.39, 3.14, 17.16], [6.26, 6.02, 17.16], [6.66, -1.92, 17.2], [7.48, 0.97, 17.16], [9.57, -1.19, 17.17], [10.67, 0.45, 1.6], [9.34, 2.78, 1.55], [8.0, 5.11, 1.53], [6.62, 7.46, 1.56], [2.57, 0.4, 1.59], [1.25, 2.78, 1.6], [-0.1, 5.11, 1.53], [-1.47, 7.43, 1.54], [5.26, 0.41, 1.54], [3.94, 2.77, 1.55], [2.6, 5.14, 1.54], [1.23, 7.46, 1.51], [7.96, 0.44, 1.53], [6.62, 2.77, 1.53], [5.28, 5.13, 1.53], [3.92, 7.49, 1.54], [9.3, -0.34, 3.66], [7.96, 2.0, 3.66], [6.62, 4.34, 3.65], [5.26, 6.68, 3.66], [1.21, -0.35, 3.69], [-0.14, 2.01, 3.68], [-1.49, 4.35, 3.66], [-2.85, 6.67, 3.66], [3.92, -0.36, 3.66], [2.58, 1.99, 3.68], [1.23, 4.36, 3.66], [-0.13, 6.68, 3.65], [6.62, -0.35, 3.65], [5.27, 1.99, 3.65], [3.92, 4.34, 3.67], [2.56, 6.68, 3.65], [7.95, 0.44, 5.83], [6.61, 2.78, 5.83], [5.25, 5.12, 5.83], [3.89, 7.46, 5.83], [10.65, 0.45, 5.8], [9.31, 2.8, 5.82], [7.95, 5.13, 5.83], [6.59, 7.46, 5.82], [2.55, 0.44, 5.81], [1.2, 2.79, 5.8], [-0.15, 5.13, 5.82], [-1.51, 7.46, 5.83], [5.26, 0.44, 5.83], [3.91, 2.77, 5.83], [2.55, 5.12, 5.84], [1.2, 7.47, 5.83], [9.29, -0.35, 7.92], [7.97, 2.02, 7.94], [6.6, 4.34, 7.96], [5.22, 6.67, 7.95], [11.98, -0.34, 7.89], [10.67, 2.06, 7.87], [9.3, 4.38, 7.94], [7.92, 6.7, 7.94], [3.89, -0.34, 7.92], [2.51, 2.02, 7.94], [1.19, 4.29, 7.94], [-0.18, 6.7, 7.94], [6.6, -0.34, 7.94], [5.27, 2.0, 7.94], [3.89, 4.31, 7.96], [2.53, 6.67, 7.94], [7.92, 0.44, 10.08], [6.66, 2.79, 10.1], [5.22, 5.07, 10.1], [3.79, 7.44, 10.09], [9.36, 2.92, 10.07], [7.91, 5.19, 10.09], [6.49, 7.49, 10.08], [2.5, 0.41, 10.0], [-0.11, 5.17, 10.06], [-1.56, 7.5, 10.07], [5.24, 0.38, 10.06], [3.89, 2.67, 10.08], [2.52, 5.07, 10.07], [1.17, 7.49, 10.06], [10.63, 0.58, 10.05]], "top_of_the_easiest_route_A": [[9.99, 3.34, 18.35], [12.06, 1.21, 18.32], [2.09, 4.08, 18.36], [14.12, -0.96, 18.36], [4.12, 1.94, 18.35], [5.0, 4.84, 18.37], [0.02, 6.22, 18.4], [6.19, -0.24, 18.4], [7.04, 2.65, 18.37], [7.91, 5.51, 18.37], [8.33, -2.35, 18.4], [9.15, 0.51, 18.36], [11.24, -1.65, 18.35], [8.7, 2.21, 19.55], [10.82, 0.04, 19.5], [11.66, 2.86, 19.5], [12.87, -2.19, 19.55], [2.87, 0.72, 19.5], [3.78, 3.61, 19.55], [9.57, 5.0, 19.54], [4.91, -1.5, 19.53], [5.77, 1.47, 19.54], [6.65, 4.33, 19.54], [1.76, 5.74, 19.53], [7.88, -0.61, 19.53], [4.61, 6.52, 19.54], [1.18, 5.91, 21.86], [5.34, -1.08, 21.86], [3.97, 1.2, 21.75], [2.53, 3.52, 21.76], [3.86, 5.81, 21.76], [8.02, -1.2, 21.86], [6.76, 1.18, 21.76], [5.32, 3.51, 21.74], [6.6, 5.89, 21.74], [10.68, -1.15, 21.75], [9.41, 1.17, 21.76], [8.02, 3.59, 21.74], [9.32, 6.0, 21.76], [13.42, -1.06, 21.76], [12.06, 1.21, 21.77], [10.7, 3.58, 21.75], [7.53, 7.2, 12.29], [9.53, 5.08, 12.28], [5.02, -1.42, 12.33], [0.77, 2.93, 12.33], [1.66, 5.82, 12.33], [7.91, -0.68, 12.16], [3.0, 0.8, 12.31], [3.74, 3.66, 12.29], [4.61, 6.48, 12.29], [10.88, -0.08, 12.29], [5.82, 1.49, 12.31], [6.66, 4.33, 12.21], [8.7, 2.12, 12.36], [-1.64, 6.73, 13.49], [0.41, 4.6, 13.47], [1.27, 7.49, 13.47], [2.48, 2.45, 13.45], [3.33, 5.33, 13.48], [9.58, -1.19, 13.44], [4.6, 0.25, 13.5], [5.4, 3.16, 13.45], [6.28, 6.0, 13.44], [12.54, -0.47, 13.45], [7.48, 0.96, 13.5], [8.31, 3.83, 13.45], [10.41, 1.65, 13.44], [7.92, 5.52, 14.66], [9.99, 3.37, 14.67], [0.01, 6.25, 14.68], [12.07, 1.21, 14.64], [2.08, 4.11, 14.67], [2.92, 7.01, 14.66], [3.34, -0.96, 14.67], [4.16, 1.94, 14.67], [5.0, 4.83, 14.66], [11.26, -1.67, 14.67], [6.26, -0.23, 14.67], [7.06, 2.66, 14.68], [9.16, 0.48, 14.66], [9.57, 5.05, 15.92], [11.65, 2.89, 15.9], [1.67, 5.79, 15.93], [2.92, 0.73, 15.9], [3.74, 3.63, 15.91], [4.58, 6.5, 15.91], [5.0, -1.43, 15.93], [5.82, 1.46, 15.92], [6.65, 4.34, 15.91], [12.91, -2.16, 15.91], [7.9, -0.71, 15.93], [8.73, 2.16, 15.91], [10.82, 0.0, 15.9], [8.32, 3.84, 17.16], [10.39, 1.68, 17.15], [0.42, 4.57, 17.17], [12.49, -0.47, 17.15], [2.48, 2.42, 17.15], [3.33, 5.31, 17.16], [9.15, 6.72, 17.16], [4.57, 0.25, 17.17], [5.39, 3.14, 17.15], [6.25, 6.02, 17.15], [6.65, -1.91, 17.19], [7.47, 0.97, 17.16], [9.57, -1.19, 17.16], [10.67, 0.44, 1.58], [9.35, 2.78, 1.55], [8.0, 5.1, 1.52], [6.63, 7.45, 1.55], [2.58, 0.4, 1.59], [1.26, 2.78, 1.59], [-0.09, 5.1, 1.54], [-1.47, 7.42, 1.53], [5.27, 0.4, 1.53], [3.94, 2.76, 1.55], [2.6, 5.13, 1.54], [1.23, 7.45, 1.51], [7.96, 0.43, 1.54], [6.63, 2.76, 1.53], [5.29, 5.12, 1.52], [3.92, 7.48, 1.54], [9.31, -0.36, 3.65], [7.98, 1.99, 3.65], [6.63, 4.32, 3.64], [5.27, 6.66, 3.65], [1.21, -0.37, 3.67], [-0.13, 1.99, 3.68], [-1.48, 4.34, 3.65], [-2.84, 6.66, 3.65], [3.93, -0.38, 3.66], [2.59, 1.98, 3.68], [1.24, 4.34, 3.67], [-0.12, 6.66, 3.65], [6.62, -0.36, 3.66], [5.29, 1.97, 3.66], [3.94, 4.32, 3.66], [2.57, 6.67, 3.66], [7.96, 0.43, 5.82], [6.63, 2.76, 5.82], [5.28, 5.09, 5.83], [3.91, 7.44, 5.81], [10.66, 0.42, 5.8], [9.34, 2.78, 5.79], [7.96, 5.1, 5.82], [6.61, 7.43, 5.82], [2.56, 0.4, 5.8], [1.23, 2.76, 5.8], [-0.14, 5.11, 5.82], [-1.5, 7.43, 5.82], [5.27, 0.41, 5.84], [3.95, 2.75, 5.82], [2.58, 5.1, 5.83], [1.21, 7.45, 5.83], [9.27, -0.37, 7.9], [8.01, 2.0, 7.89], [6.62, 4.28, 7.97], [5.24, 6.65, 7.92], [11.97, -0.37, 7.89], [10.68, 2.0, 7.89], [9.32, 4.35, 7.92], [7.92, 6.66, 7.92], [3.87, -0.39, 7.93], [2.58, 1.95, 7.88], [1.21, 4.3, 7.93], [-0.16, 6.67, 7.92], [6.64, -0.33, 7.97], [5.33, 1.95, 7.95], [3.93, 4.29, 7.94], [2.56, 6.63, 7.95], [7.24, 1.55, 10.3], [5.22, 5.11, 10.09], [3.84, 7.42, 10.08], [10.47, 0.46, 10.0], [7.92, 5.14, 10.09], [6.49, 7.47, 10.07], [2.44, 0.36, 9.99], [1.35, 2.72, 10.0], [-0.03, 5.24, 10.08], [-1.57, 7.39, 10.07], [5.12, 0.24, 10.11], [3.98, 2.64, 10.07], [2.57, 5.02, 10.08], [1.21, 7.46, 10.05], [9.52, 2.94, 10.18]]}, "run_times": ["search for forms and paths on the learned potential PET-MAD, 15 runs (95 to 187 atoms): 2 to 2,380 s each on 8 vCPUs (AMD EPYC, Intel Xeon).", "search for forms and paths on the learned potential PET-MAD, 2 runs (186 to 188 atoms): 2,450 to 8,940 s each on 16 vCPUs (AMD EPYC).", "force constants on the learned potential PET-MAD, from which DFT's optimiser starts, 13 runs (186 to 187 atoms): 91 to 296 s each on 8 vCPUs (AMD EPYC, Intel Xeon).", "r²SCAN relaxations of forms, paths and saddles in the DFT code, 14 runs (186 to 187 atoms): 17 to 136 s each on one H100.", "r²SCAN single point, with a search for lower electronic states, in the DFT code, 12 runs (186 to 187 atoms): 78 to 127 s each on one H100.", "PBEsol stresses of the perfect crystal, for its lattice, in the DFT code (2 atoms): 13 s on 16 vCPUs (AMD EPYC).", "PBEsol single point, with a search for lower electronic states, in the DFT code, 5 runs (186 to 187 atoms): 42 to 79 s each on one H100.", "RPBE stresses of the perfect crystal, for its lattice, in the DFT code (2 atoms): 13 s on 16 vCPUs (AMD EPYC).", "RPBE single point, with a search for lower electronic states, in the DFT code, 5 runs (186 to 187 atoms): 44 to 75 s each on one H100.", "r²SCAN single point, with a search for lower electronic states, in the DFT code (187 atoms): 119 s on one H200.", "PBEsol single point, with a search for lower electronic states, in the DFT code (187 atoms): 71 s on one H200.", "RPBE single point, with a search for lower electronic states, in the DFT code (187 atoms): 74 s on one H200.", "r²SCAN relaxations of forms, paths and saddles in the DFT code, 7 runs (95 to 96 atoms): 265 to 695 s each on 8 vCPUs (AMD EPYC 9755).", "r²SCAN single point, with a search for lower electronic states, in the DFT code, 7 runs (95 to 96 atoms): 584 to 1,426 s each on 8 vCPUs (AMD EPYC, AMD EPYC 9755).", "PBEsol single point, with a search for lower electronic states, in the DFT code, 5 runs (95 to 96 atoms): 355 to 802 s each on 8 vCPUs (AMD EPYC, AMD EPYC 9755).", "RPBE single point, with a search for lower electronic states, in the DFT code, 5 runs (95 to 96 atoms): 338 to 742 s each on 8 vCPUs (AMD EPYC, AMD EPYC 9755)."]}